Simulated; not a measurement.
{"formula": "GeNb2O6", "space_group": "R3", "property": "Raman spectrum", "method": {"name": "harmonic modes at Γ, from force constants, Born charges and Raman tensors by perturbation theory in r²SCAN, with Placzek's formula for a powder's areas at 532 nm and 300 K, off resonance", "program": "The DFT code, with our own scripts for the modes, their symmetries and their areas", "known_error": "In our tests on 40 insulators, half of 110 measured Raman lines were met within 1.4%, and nine in ten within 7%; the line of largest area was the one that is measured strongest in 8 of 10 crystals (whose spectra we took from memory), and no efficiency was set against a measured one."}, "notes": ["Strongest means of largest area. Widths aren't calculated, and a narrow line may stand taller.", "Only a few kinds of bond are examined in naming a mode's motion, so it may also stretch others.", "Polar modes are given at their transverse frequencies, with only the Raman area that is scattered within about 15 cm⁻¹ of those. Their longitudinal and oblique waves scatter at other frequencies, and are left out of the lines, the total and the shares.", "Stability away from Γ wasn't calculated.", "The remaining notes are on the crystal's structure and ground state.", "The gap in r²SCAN is typically 20 to 30% too narrow, by our tests."], "caution": "Some of these results are doubtful; see the notes after them.", "structure": {"cell": {"a": 10.488, "c": 11.602}, "sites": [["Ge", "3a", 0, 0, 0], ["Ge", "3a", 0, 0, 0.2357], ["Ge", "3a", 0, 0, 0.5684], ["Nb", "9b", 0.0031, 0.657, 0.8131], ["Nb", "9b", 0.017, 0.3392, 0.1092], ["O", "9b", 0.0214, 0.5107, 0.428], ["O", "9b", 0.0514, 0.6772, 0.9641], ["O", "9b", 0.0508, 0.3797, 0.9576], ["O", "9b", 0.0836, 0.1675, 0.113], ["O", "9b", 0.1814, 0.3651, 0.4883], ["O", "9b", 0.194, 0.0979, 0.4863]], "relaxed_in": "r²SCAN", "starting_structure": "a guess, made by putting other elements into another crystal's structure, and relaxing or resizing it with learned potentials"}, "values": {"lines_allowed_by_symmetry": 52, "strongest_line_cm-1": 670, "strongest_line_percent_of_area": 39, "strongest_line_efficiency_1e-9_per_cm_per_sr": 2300, "total_efficiency_1e-9_per_cm_per_sr": 6000, "lines": [{"frequency_cm-1": 65, "symmetry": "E", "area_percent_of_strongest": 10, "kinetic_energy_and_motion": "Ge 93%"}, {"frequency_cm-1": 82, "symmetry": "A", "area_percent_of_strongest": "<1", "kinetic_energy_and_motion": "Nb 95%"}, {"frequency_cm-1": 95, "symmetry": "A", "area_percent_of_strongest": "<1", "kinetic_energy_and_motion": "Nb 87%"}, {"frequency_cm-1": 106, "symmetry": "E", "area_percent_of_strongest": 2, "kinetic_energy_and_motion": "Ge 51%, Nb 27%, O 21%"}, {"frequency_cm-1": 110, "symmetry": "A", "area_percent_of_strongest": "<1", "kinetic_energy_and_motion": "Ge 54%, O 33%"}, {"frequency_cm-1": 118, "symmetry": "E", "area_percent_of_strongest": 2, "kinetic_energy_and_motion": "O 59%, Ge 23%, Nb 17%"}, {"frequency_cm-1": 131, "symmetry": "E", "area_percent_of_strongest": 5, "kinetic_energy_and_motion": "Ge 46%, O 34%, Nb 20%"}, {"frequency_cm-1": 132, "symmetry": "A", "area_percent_of_strongest": 29, "kinetic_energy_and_motion": "Nb 88%"}, {"frequency_cm-1": 138, "symmetry": "A", "area_percent_of_strongest": "<1", "kinetic_energy_and_motion": "Ge 64%, O 32%"}, {"frequency_cm-1": 164, "symmetry": "E", "area_percent_of_strongest": 10, "kinetic_energy_and_motion": "O 66%, Nb 30%"}, {"frequency_cm-1": 171, "symmetry": "E", "area_percent_of_strongest": 3, "kinetic_energy_and_motion": "O 54%, Nb 37%"}, {"frequency_cm-1": 180, "symmetry": "A", "area_percent_of_strongest": "<1", "kinetic_energy_and_motion": "O 41%, Nb 33%, Ge 26%"}, {"frequency_cm-1": 191, "symmetry": "E", "area_percent_of_strongest": 8, "kinetic_energy_and_motion": "Nb 48%, O 35%, Ge 17%"}, {"frequency_cm-1": 192, "symmetry": "A", "area_percent_of_strongest": 3, "kinetic_energy_and_motion": "O 86%"}, {"frequency_cm-1": 213, "symmetry": "A", "area_percent_of_strongest": 1, "kinetic_energy_and_motion": "O 91%"}, {"frequency_cm-1": 214, "symmetry": "E", "area_percent_of_strongest": 3, "kinetic_energy_and_motion": "O 67%, Nb 31%"}, {"frequency_cm-1": 217, "symmetry": "E", "area_percent_of_strongest": 2, "kinetic_energy_and_motion": "O 61%, Nb 30%"}, {"frequency_cm-1": 233, "symmetry": "E", "area_percent_of_strongest": 4, "kinetic_energy_and_motion": "O 53%, Nb 39%"}, {"frequency_cm-1": 235, "symmetry": "A", "area_percent_of_strongest": 2, "kinetic_energy_and_motion": "O 70%, Nb 27%"}, {"frequency_cm-1": 244, "symmetry": "E", "area_percent_of_strongest": 2, "kinetic_energy_and_motion": "O 60%, Nb 39%"}, {"frequency_cm-1": 248, "symmetry": "A", "area_percent_of_strongest": "<1", "kinetic_energy_and_motion": "O 82%, Nb 18%"}, {"frequency_cm-1": 268, "symmetry": "A", "area_percent_of_strongest": 3, "kinetic_energy_and_motion": "O 48%, Ge 46%"}, {"frequency_cm-1": 276, "symmetry": "A", "area_percent_of_strongest": 2, "kinetic_energy_and_motion": "O 66%, Ge 33%"}, {"frequency_cm-1": 285, "symmetry": "E", "area_percent_of_strongest": 2, "kinetic_energy_and_motion": "O 76%, Nb 21%"}, {"frequency_cm-1": 292, "symmetry": "E", "area_percent_of_strongest": 3, "kinetic_energy_and_motion": "O 71%, Nb 26%"}, {"frequency_cm-1": 313, "symmetry": "E", "area_percent_of_strongest": 4, "kinetic_energy_and_motion": "O 90%"}, {"frequency_cm-1": 324, "symmetry": "A", "area_percent_of_strongest": 1, "kinetic_energy_and_motion": "O 83%"}, {"frequency_cm-1": 329, "symmetry": "E", "area_percent_of_strongest": 3, "kinetic_energy_and_motion": "O 79%, Nb 18%"}, {"frequency_cm-1": 329, "symmetry": "A", "area_percent_of_strongest": 1, "kinetic_energy_and_motion": "O 76%, Ge 16%"}, {"frequency_cm-1": 345, "symmetry": "E", "area_percent_of_strongest": "<1", "kinetic_energy_and_motion": "O 84%, Nb 16%"}, {"frequency_cm-1": 361, "symmetry": "A", "area_percent_of_strongest": 2, "kinetic_energy_and_motion": "O 75%, Nb 25%"}, {"frequency_cm-1": 370, "symmetry": "E", "area_percent_of_strongest": 2, "kinetic_energy_and_motion": "O 86%"}, {"frequency_cm-1": 377, "symmetry": "A", "area_percent_of_strongest": "<1", "kinetic_energy_and_motion": "O 95%"}, {"frequency_cm-1": 411, "symmetry": "E", "area_percent_of_strongest": "<1", "kinetic_energy_and_motion": "O 61%, Nb 39%"}, {"frequency_cm-1": 424, "symmetry": "E", "area_percent_of_strongest": 3, "kinetic_energy_and_motion": "O 81%, Nb 16%"}, {"frequency_cm-1": 428, "symmetry": "A", "area_percent_of_strongest": "<1", "kinetic_energy_and_motion": "O 78%, Nb 19%"}, {"frequency_cm-1": 433, "symmetry": "A", "area_percent_of_strongest": "<1", "kinetic_energy_and_motion": "O 74%, Nb 23%"}, {"frequency_cm-1": 435, "symmetry": "A", "area_percent_of_strongest": "<1", "kinetic_energy_and_motion": "O 79%, Nb 19%; stretches Nb–O"}, {"frequency_cm-1": 439, "symmetry": "E", "area_percent_of_strongest": 3, "kinetic_energy_and_motion": "O 74%, Nb 25%"}, {"frequency_cm-1": 480, "symmetry": "E", "area_percent_of_strongest": 1, "kinetic_energy_and_motion": "O 95%"}, {"frequency_cm-1": 482, "symmetry": "E", "area_percent_of_strongest": 3, "kinetic_energy_and_motion": "O 95%; stretches Nb–O"}, {"frequency_cm-1": 484, "symmetry": "A", "area_percent_of_strongest": 10, "kinetic_energy_and_motion": "O 74%, Nb 21%"}, {"frequency_cm-1": 533, "symmetry": "A", "area_percent_of_strongest": 5, "kinetic_energy_and_motion": "O 87%; stretches Nb–O"}, {"frequency_cm-1": 582, "symmetry": "A", "area_percent_of_strongest": 6, "kinetic_energy_and_motion": "O 98%"}, {"frequency_cm-1": 595, "symmetry": "A", "area_percent_of_strongest": "<1", "kinetic_energy_and_motion": "O 97%; stretches Nb–O"}, {"frequency_cm-1": 645, "symmetry": "A", "area_percent_of_strongest": 8, "kinetic_energy_and_motion": "O 93%; stretches Nb–O"}, {"frequency_cm-1": 670, "symmetry": "A", "area_percent_of_strongest": 100, "kinetic_energy_and_motion": "O 92%; stretches Nb–O"}, {"frequency_cm-1": 687, "symmetry": "E", "area_percent_of_strongest": 3, "kinetic_energy_and_motion": "O 90%; stretches Nb–O"}, {"frequency_cm-1": 715, "symmetry": "E", "area_percent_of_strongest": "<1", "kinetic_energy_and_motion": "O 88%; stretches Nb–O"}, {"frequency_cm-1": 900, "symmetry": "A", "area_percent_of_strongest": "<1", "kinetic_energy_and_motion": "O 99%; stretches Nb–O"}, {"frequency_cm-1": 904, "symmetry": "E", "area_percent_of_strongest": "<1", "kinetic_energy_and_motion": "O 92%; stretches Nb–O"}, {"frequency_cm-1": 959, "symmetry": "E", "area_percent_of_strongest": "<1", "kinetic_energy_and_motion": "O 95%; stretches Nb–O"}], "optical_modes_by_where_symmetry_allows_them": {"Raman and infrared": "26A + 26E"}, "mean_electronic_permittivity": 5.21}, "ground_state": {"method": "r²SCAN", "program": "dft", "energy_above_hull_meV_per_atom": 72, "magnetic_order": "none"}, "notes_on_the_results": {"notes": ["In the vibration at 670 cm⁻¹, with the largest move of an atom taken as 0.1 Å, the first-order changes of length include −0.02 to +0.11 Å for Nb–O (1.80 to 2.08 Å long, and changing most at 1.80).", "For the three strongest lines, the sites with at least 15% of the kinetic energy are: O3 (64%) and O2 (25%) in the A line at 670 cm⁻¹; Nb1 (45%) and Nb2 (43%) in the A line at 132 cm⁻¹; Ge2 (71%) and Ge1 (22%) in the E line at 65 cm⁻¹. An element's sites are numbered in the structure's order.", "With a least direct gap of only 2.33 eV in r²SCAN, the Raman strengths are rough, and in our test a gap of 1.2 eV gave ZnO the wrong strongest line. They grow fast as a gap narrows, so any error in the gap shows in them, and a laser of 2.33 eV that is near the real gap, or above it, gives other strengths, by resonance.", "The remaining notes are on the crystal's structure and ground state.", "Another structure of this formula, one built by analogy with a form of SnNb₂O₆, in space group Cc, lies 55 meV per atom below the crystal."]}, "run_times": {"this_property": ["r²SCAN DFPT Γ-point phonons, permittivity and Born charges with their ground state (27 atoms, 54 k-points, further k-points of its own for the field's response): 3.1 min on 16 vCPUs (Intel Xeon).", "r²SCAN DFPT Raman tensors and χ⁽²⁾ with their ground state (27 atoms, 4×4×4 k-mesh, further k-points of its own for the field's response): 2.2 min on 16 vCPUs (Intel Xeon).", "Together these used 86 vCPU-minutes."]}}